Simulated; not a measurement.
{"series": "Pairs of an interstitial H with a defect on a site of Al in θ-Al2O3, at the charge -1", "what_changes": "the partner", "about": "These values are gathered from the members' own records, and the series may have further members that aren't given here. A pair of members is compared in the methods that have both. The methods disagree on it if two put it in opposite orders, each by more than any stated margin, and it's otherwise too close to tell if one is within that margin. Signs are counted likewise. A percentage is null where the mean size is within the margin. Agreement between methods doesn't show that they're right.", "quantities": [{"quantity": "the relaxation volume with the Fermi level tied to the valence band's edge, in Å³", "methods_and_checks": ["Plane-wave PAW DFT, from supercells' stresses, with each method on its own lattice. Against measurements, and as a share of their mean size, HSE06 missed the volumes of 12 dopants in Si, Ge, GaAs and diamond by 20% on average, the pressure shifts of 16 levels in Si, Ge, GaAs and InP by 19%, and the traceless dipoles of 6 defects in Si and diamond by 26%, with every clear sign right. Most of those levels' shifts are largely the band's own. No other host was checked, and so no oxide or nitride."], "members": [{"member": "Hf on a site of Al", "HSE06": 15.6, "DD-r²SCAN": 15.4, "r²SCAN": 15.6}, {"member": "a vacancy of Al", "HSE06": -2.6, "DD-r²SCAN": -2.8, "r²SCAN": -2.9}], "agreement": {"margin": 0.7, "all methods": {"on_each_member's_sign": {"agree": 2, "disagree": 0}, "on_each_pair's_order": {"agree": 1, "disagree": 0}}, "DD-r²SCAN against HSE06": {"on_each_member's_sign": {"agree": 2, "disagree": 0}, "on_each_pair's_order": {"agree": 1, "disagree": 0}, "mean_difference": -0.2, "mean_absolute_difference_as_percent_of_the_mean_size": 2.2, "mean_absolute_difference_in_changes_between_members_as_percent_of_their_mean_size": 0.0}, "r²SCAN against HSE06": {"on_each_member's_sign": {"agree": 2, "disagree": 0}, "on_each_pair's_order": {"agree": 1, "disagree": 0}, "mean_difference": -0.15, "mean_absolute_difference_as_percent_of_the_mean_size": 1.6, "mean_absolute_difference_in_changes_between_members_as_percent_of_their_mean_size": 1.6}}}]}